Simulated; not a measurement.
{"material": "Cmmm BiTi₈O₇(010) on P6₃mc BeO(10-10)", "family": "metals on semiconductors and insulators", "design": {"substrate": "BeO", "film": "BiTi8O7", "fit": 1}, "method": "One abrupt interface between two stoichiometric slabs in vacuum, at 0 K, with the film strained to the substrate. Indices are on the axes of each space group's standard setting. Each crystal was relaxed beforehand in r²SCAN+rVV10 in VASP. The learned potential PET-MAD ranked its faces and endings, and with D3 chose the arrangement, and but for magnetic metals and some other magnets set the film's thinning and inner displacements and each slab's far face, which DFT holds as they are. r²SCAN+rVV10 in our DFT code (PAW, 480 eV, dipole correction) relaxed up to 6 Å on each side of the interface, and the same atoms of each slab alone, for up to three pairs of endings. The values are those of the pair with the highest work of separation less the cost of its two cuts, which is the potential's less what the bare slabs gain in DFT. Band edges are those of the unstrained bulk crystals in HSE06, plus any spin–orbit shift from r²SCAN in VASP, lined up by the atoms' potentials in each slab's middle, and followed to the interface along any field there.", "check_against_measurements": {"summary": "The barriers were compared with published measurements on 249 pairs, whatever face was measured and with a pair's two barriers related by its measured gap, and were 0.45 eV off for electrons and 0.53 for holes (root mean square), with the largest misses on wide gaps. Their differences between two substrates under one metal beat predicting none, though for electrons only narrowly without the gaps of over 5 eV, but those between two metals on one substrate didn't: they were 0.44 eV off against 0.38, though 70% of those measured at 0.2 eV or more had the right sign. The works were compared with those of 62 pairs, mostly from liquid drops on ceramics or glass and then raised by 28% (the median by which the solid metals' calculated surface energies exceed their liquids' measured surface tensions), and were 0.76 J/m² too high on average, most of all on nitrides, SiC and diamond, and their differences were worse than predicting none (1.04 against 0.54 J/m²). The dipole is unchecked. Where two metals' barriers were calculated to differ by 0.65 eV or more, the measured difference was typically a third of that, so a ranking of metals is the calculation's, and may not hold in real contacts. The 25 electron barriers that were calculated at 0.6 eV or less, with 1.5 eV or more for holes, were 0.5 eV too low on average. About a fifth of the library was added after this comparison: most of its magnets, ordered alloys and semimetals, every crystal of over 24 atoms, and those with Pr, Nd or a noble gas. Eleven electron barriers with those metals, seven of them Cr's, were then 0.77 eV off, or 0.43 without Cr on BN, which was 2.2 eV too low. Three more were stopped unfinished.", "properties": {"electron barrier": {"bar": "missed, with an error in a change of substrate of 0.63 eV, against a bar of 0.40 and 1.31 for predicting no change", "least_change_taken_as_resolved": "0.65 eV"}, "hole barrier": {"bar": "missed, with an error in a change of substrate of 0.80 eV, against a bar of 0.40 and 1.71 for predicting no change", "least_change_taken_as_resolved": "0.8 eV"}}, "failed": {"a barrier's change between two metals on one substrate": "an error of 0.44 eV, against a bar of 0.40 and 0.38 for predicting no change", "work of separation": "an error in a change of 1.04 J/m², against a bar of 0.45 and 0.54 for predicting no change"}}, "known_limit": "Against measurements of liquid metals on crystals with a gap, this method's works of separation did worse than predicting no change. They are those of ideal, clean faces, and can be many times the measured ones, above all on diamond, SiC and nitrides.", "warnings": ["Nothing tests how far the two crystals would react in time, or whether this interface could be grown. Other faces, endings or oxygen contents can give very different values."], "caution": "Some of these results are doubtful; see the notes after them.", "substrate": {"formula": "BeO", "space_group": "P6_3mc", "lattice_lengths_A": [2.689, 2.689, 4.366], "face": "(10-10)", "cells_in_the_ending": 1, "outer_planes_before_relaxing": "BeO, BeO at 0.8 Å, BeO at 2.3 Å", "on_the_relaxed_bare_face": "each element's outermost atom lies at a depth of 0.0 Å for O and 0.2 Å for Be", "hse06_gap_eV": 9.59, "r2scan_rvv10_gap_without_spin_orbit_coupling_eV": 8.51, "spin_orbit_coupling_included": false, "bare_ionisation_energy_eV": 8.47, "bare_electron_affinity_eV": -1.12}, "film": {"formula": "BiTi8O7", "space_group": "Cmmm", "lattice_lengths_A": [7.797, 16.784, 3.012], "face": "(010)", "cells_in_the_ending": 1, "outer_planes_before_relaxing": "BiTi₂O, O₂ at 2.0 Å, Ti₂O at 2.9 Å", "on_the_relaxed_bare_face": "each element's outermost atom lies at a depth of 0.0 Å for Bi, 1.1 Å for O and 1.3 Å for Ti", "note": "The lattice lengths are the unstrained crystal's, and the bare levels the strained film's.", "bare_work_function_eV": 3.37}, "fit": "3 cells of BiTi₈O₇(010) on 6 of BeO(10-10), with [100] along [1-210], in 70.4 Å² and 264 atoms; the film is strained by +3.4% and −3.4% in the plane and +0.0% along its normal", "values": {"electron_barrier_eV": 4.14, "hole_barrier_eV": 5.45, "work_of_separation_J_per_m2": 0.52, "shortest_distance_across_A": 2.44, "interface_dipole_eV": 0.35}, "standard_errors": {}, "definitions": {"electron_barrier_eV": "The substrate's conduction edge less the Fermi level.", "hole_barrier_eV": "The Fermi level less the substrate's valence edge.", "work_of_separation_J_per_m2": "The energy to part the interface into two relaxed slabs, with the film still strained.", "shortest_distance_across_A": "The shortest distance between an atom of the substrate and one of the film.", "interface_dipole_eV": "How far joining raises the film's levels against the substrate's, from where a common vacuum level puts them."}, "search": ["the learned potential PET-MAD, with D3's dispersion, relaxed 32 placings of 2 pairs of endings, and has a work of separation of 0.93 J/m² for this one", "BeO ends, before relaxing and in one cell of its face, in BeO, BeO at 0.8 Å, BeO at 2.3 Å", "BiTi₈O₇ ends, before relaxing and in one cell of its face, in BiTi₂O, O₂ at 2.0 Å, Ti₂O at 2.9 Å"], "other_endings": ["in the same DFT with BiTi₈O₇ ending in O₂, Ti₂O at 0.9 Å, Ti at 1.4 Å, Ti at 3.0 Å, which ranks 0.10 J/m² behind: electron barrier 5.13 eV, hole barrier 4.47 eV, dipole +0.17 eV and work of separation 0.49 J/m², with a bare work function of 4.18 eV for BiTi₈O₇ and O–Be nearest across (its joined cell's furthest atom, of Be, moved 0.32 Å)"], "bonding": "shortest distance across 2.44 Å (Ti–O, the film's atom first); contacts within 1.17 times their covalent radii and 0.7 Å of both atoms' shortest: Ti–O 4.3 per nm² at 2.44–2.64 Å, Bi–Be 1.4 per nm² at 2.70 Å, Ti–Be 2.8 per nm² at 2.96 Å", "structure": {"cell_A": [[8.066, 0.0, 0.0], [0.0, 8.732, 0.0], [0.0, 0.0, 44.8]], "symbols": "Be O Be O Be O Be O Be O Be O Be O Be O Be O Be O Be O Be O Be O Be O Be O Be O Be O Be O Be O Be O Be O Be O Be O Be O Be O Be O Be O Be O Be O Be O Be O Be O Be O Be O Be O Be O Be O Be O Be O Be O Be O Be O Be O Be O Be O Be O Be O Be O Be O Be O Be O Be O Be O Be O Be O Be O Be O Be O Be O Be O Be O Be O Be O Be O Be O Be O Be O Be O Be O Be O Be O Be O Be O Be O Be O Be O Be O Be O Be O Be O Be O Be O Be O Be O O O Ti Ti O Ti Ti O Ti Ti O O Bi Ti Ti O O O Ti Ti O Ti Ti O Ti Ti O O Bi Ti Ti O O O Ti Ti O Ti Ti O Ti Ti O O Bi Ti Ti O O O Ti Ti O Ti Ti O Ti Ti O O Bi Ti Ti O O O Ti Ti O Ti Ti O Ti Ti O O Bi Ti Ti O O O Ti Ti O Ti Ti O Ti Ti O O Bi Ti Ti O", "substrate_atoms": 168, "positions_from_the_learned_potential_A": [[2.69, 4.23, 6.73], [2.69, 2.74, 6.51], [1.34, 2.2, 7.14], [1.34, 0.54, 7.21], [1.34, 4.35, 8.83], [1.34, 2.72, 8.8], [2.69, 2.19, 9.55], [2.69, 0.54, 9.56], [2.69, 4.37, 11.12], [2.69, 2.72, 11.12], [1.34, 2.18, 11.89], [1.34, 0.53, 11.89], [1.34, 4.37, 13.44], [1.34, 2.72, 13.44], [2.69, 2.18, 14.22], [2.69, 0.53, 14.22], [2.69, 4.37, 15.77], [2.69, 2.72, 15.77], [1.34, 2.18, 16.55], [1.34, 0.53, 16.55], [1.35, 4.38, 18.09], [1.35, 2.73, 18.13], [0.0, 2.17, 18.83], [0.03, 0.55, 18.85], [2.69, 4.41, 20.58], [2.69, 2.72, 20.56], [1.33, 2.02, 20.98], [1.33, 0.49, 21.27], [2.69, 8.59, 6.73], [2.69, 7.11, 6.51], [1.34, 6.56, 7.14], [1.34, 4.9, 7.21], [1.34, 8.72, 8.83], [1.34, 7.09, 8.8], [2.69, 6.56, 9.55], [2.69, 4.9, 9.56], [2.69, 8.73, 11.12], [2.69, 7.08, 11.12], [1.34, 6.55, 11.89], [1.34, 4.9, 11.89], [1.34, 8.73, 13.44], [1.34, 7.08, 13.44], [2.69, 6.55, 14.22], [2.69, 4.9, 14.22], [2.69, 8.73, 15.77], [2.69, 7.08, 15.77], [1.34, 6.55, 16.55], [1.34, 4.9, 16.55], [1.35, 0.01, 18.08], [1.35, 7.09, 18.1], [8.06, 6.53, 18.79], [0.02, 4.9, 18.87], [2.69, 8.72, 20.49], [2.69, 7.1, 20.41], [1.33, 6.48, 20.87], [1.32, 5.01, 21.29], [5.38, 4.23, 6.73], [5.38, 2.74, 6.51], [4.03, 2.2, 7.14], [4.03, 0.54, 7.21], [4.03, 4.35, 8.83], [4.03, 2.72, 8.8], [5.38, 2.19, 9.55], [5.38, 0.54, 9.56], [5.38, 4.37, 11.12], [5.38, 2.72, 11.12], [4.03, 2.18, 11.89], [4.03, 0.53, 11.89], [4.03, 4.37, 13.44], [4.03, 2.72, 13.44], [5.38, 2.18, 14.22], [5.38, 0.53, 14.22], [5.38, 4.37, 15.77], [5.38, 2.72, 15.77], [4.03, 2.18, 16.55], [4.03, 0.53, 16.55], [4.02, 4.38, 18.09], [4.03, 2.73, 18.13], [2.69, 2.17, 18.83], [2.69, 0.55, 18.92], [5.38, 4.4, 20.47], [5.36, 2.73, 20.49], [4.05, 2.02, 20.98], [4.05, 0.49, 21.27], [5.38, 8.59, 6.73], [5.38, 7.11, 6.51], [4.03, 6.56, 7.14], [4.03, 4.9, 7.21], [4.03, 8.72, 8.83], [4.03, 7.09, 8.8], [5.38, 6.56, 9.55], [5.38, 4.9, 9.56], [5.38, 8.73, 11.12], [5.38, 7.08, 11.12], [4.03, 6.55, 11.89], [4.03, 4.9, 11.89], [4.03, 8.73, 13.44], [4.03, 7.08, 13.44], [5.38, 6.55, 14.22], [5.38, 4.9, 14.22], [5.38, 8.73, 15.77], [5.38, 7.08, 15.77], [4.03, 6.55, 16.55], [4.03, 4.9, 16.55], [4.03, 0.01, 18.08], [4.03, 7.09, 18.1], [2.69, 6.53, 18.8], [2.69, 4.9, 18.94], [5.39, 8.73, 20.42], [5.38, 7.1, 20.37], [4.05, 6.48, 20.87], [4.05, 5.01, 21.29], [8.06, 4.23, 6.73], [8.06, 2.74, 6.51], [6.72, 2.2, 7.14], [6.72, 0.54, 7.21], [6.72, 4.35, 8.83], [6.72, 2.72, 8.8], [8.07, 2.19, 9.55], [8.07, 0.54, 9.56], [8.07, 4.37, 11.12], [8.07, 2.72, 11.12], [6.72, 2.18, 11.89], [6.72, 0.53, 11.89], [6.72, 4.37, 13.44], [6.72, 2.72, 13.44], [8.07, 2.18, 14.22], [8.07, 0.53, 14.22], [8.07, 4.37, 15.77], [8.07, 2.72, 15.77], [6.72, 2.18, 16.55], [6.72, 0.53, 16.55], [6.72, 4.38, 18.09], [6.72, 2.73, 18.13], [5.38, 2.17, 18.83], [5.35, 0.55, 18.85], [8.06, 4.4, 20.47], [0.02, 2.73, 20.49], [6.72, 2.08, 21.01], [6.72, 0.56, 21.0], [8.06, 8.59, 6.73], [8.06, 7.11, 6.51], [6.72, 6.56, 7.14], [6.72, 4.9, 7.21], [6.72, 8.72, 8.83], [6.72, 7.09, 8.8], [8.07, 6.56, 9.55], [8.07, 4.9, 9.56], [8.07, 8.73, 11.12], [8.07, 7.08, 11.12], [6.72, 6.55, 11.89], [6.72, 4.9, 11.89], [6.72, 8.73, 13.44], [6.72, 7.08, 13.44], [8.07, 6.55, 14.22], [8.07, 4.9, 14.22], [8.07, 8.73, 15.77], [8.07, 7.08, 15.77], [6.72, 6.55, 16.55], [6.72, 4.9, 16.55], [6.72, 0.01, 18.08], [6.72, 7.09, 18.1], [5.38, 6.53, 18.79], [5.35, 4.9, 18.87], [8.05, 8.73, 20.42], [8.07, 7.1, 20.37], [6.72, 6.48, 20.99], [6.72, 4.96, 21.03], [4.21, 2.85, 38.29], [1.14, 2.85, 38.29], [5.18, 1.4, 37.46], [0.17, 1.39, 37.46], [6.71, 2.85, 37.39], [2.68, 2.85, 37.12], [6.71, 2.85, 35.37], [2.68, 2.85, 35.07], [4.15, 1.39, 34.96], [1.21, 1.4, 34.96], [5.25, 2.84, 34.05], [0.11, 2.85, 34.05], [2.69, 1.39, 32.04], [0.07, 2.9, 32.05], [5.32, 2.78, 32.05], [6.72, 1.39, 32.05], [0.08, 2.84, 30.04], [5.28, 2.85, 30.04], [1.19, 1.4, 29.16], [4.17, 1.38, 29.15], [2.68, 2.84, 29.06], [6.71, 2.84, 28.65], [2.68, 2.84, 27.11], [6.71, 2.84, 26.71], [0.12, 1.36, 26.56], [5.24, 1.36, 26.56], [1.26, 2.84, 25.78], [4.09, 2.83, 25.78], [6.71, 1.4, 23.78], [4.12, 2.87, 23.92], [1.24, 2.87, 23.92], [2.68, 1.49, 23.56], [4.21, 5.76, 38.29], [1.14, 5.76, 38.29], [5.18, 4.31, 37.46], [0.17, 4.31, 37.46], [6.71, 5.76, 37.39], [2.68, 5.76, 37.12], [6.71, 5.76, 35.37], [2.68, 5.76, 35.07], [4.15, 4.3, 34.96], [1.21, 4.31, 34.96], [5.25, 5.75, 34.05], [0.11, 5.76, 34.05], [2.69, 4.3, 32.04], [0.07, 5.81, 32.05], [5.32, 5.69, 32.05], [6.72, 4.3, 32.05], [0.08, 5.75, 30.04], [5.28, 5.76, 30.04], [1.19, 4.31, 29.16], [4.17, 4.29, 29.15], [2.68, 5.75, 29.06], [6.71, 5.75, 28.65], [2.68, 5.76, 27.05], [6.71, 5.79, 26.68], [0.12, 4.33, 26.56], [5.24, 4.33, 26.56], [1.28, 5.77, 25.63], [4.08, 5.76, 25.63], [6.71, 4.3, 23.77], [4.09, 5.65, 23.68], [1.29, 5.65, 23.68], [2.68, 4.23, 23.65], [4.21, 8.67, 38.29], [1.14, 8.67, 38.29], [5.18, 7.22, 37.46], [0.17, 7.22, 37.46], [6.71, 8.67, 37.39], [2.68, 8.67, 37.12], [6.71, 8.67, 35.37], [2.68, 8.67, 35.07], [4.15, 7.21, 34.96], [1.21, 7.22, 34.96], [5.25, 8.66, 34.05], [0.11, 8.67, 34.05], [2.69, 7.21, 32.04], [0.07, 8.72, 32.05], [5.32, 8.6, 32.05], [6.72, 7.21, 32.05], [0.08, 8.66, 30.04], [5.28, 8.67, 30.04], [1.19, 7.22, 29.16], [4.17, 7.2, 29.15], [2.68, 8.66, 29.06], [6.71, 8.66, 28.65], [2.68, 8.66, 27.02], [6.71, 8.64, 26.67], [0.15, 7.22, 26.51], [5.21, 7.22, 26.5], [1.27, 8.67, 25.58], [4.09, 8.67, 25.58], [6.71, 7.22, 23.55], [4.02, 8.72, 23.57], [1.34, 8.72, 23.56], [2.68, 7.17, 23.38]], "relaxed_positions_A": [[2.69, 4.23, 6.73], [2.69, 2.74, 6.51], [1.34, 2.2, 7.14], [1.34, 0.54, 7.21], [1.34, 4.35, 8.83], [1.34, 2.72, 8.8], [2.69, 2.19, 9.55], [2.69, 0.54, 9.56], [2.69, 4.37, 11.12], [2.69, 2.72, 11.12], [1.34, 2.18, 11.89], [1.34, 0.53, 11.89], [1.34, 4.37, 13.44], [1.34, 2.72, 13.44], [2.69, 2.18, 14.22], [2.69, 0.53, 14.22], [2.69, 4.37, 15.77], [2.69, 2.72, 15.77], [1.34, 2.18, 16.55], [1.34, 0.53, 16.55], [1.35, 4.37, 18.12], [1.36, 2.72, 18.12], [0.01, 2.17, 18.86], [0.02, 0.54, 18.85], [2.69, 4.39, 20.61], [2.69, 2.7, 20.57], [1.32, 2.02, 21.09], [1.34, 0.48, 21.25], [2.69, 8.59, 6.73], [2.69, 7.11, 6.51], [1.34, 6.56, 7.14], [1.34, 4.9, 7.21], [1.34, 8.72, 8.83], [1.34, 7.09, 8.8], [2.69, 6.56, 9.55], [2.69, 4.9, 9.56], [2.69, 8.73, 11.12], [2.69, 7.08, 11.12], [1.34, 6.55, 11.89], [1.34, 4.9, 11.89], [1.34, 8.73, 13.44], [1.34, 7.08, 13.44], [2.69, 6.55, 14.22], [2.69, 4.9, 14.22], [2.69, 8.73, 15.77], [2.69, 7.08, 15.77], [1.34, 6.55, 16.55], [1.34, 4.9, 16.55], [1.35, 0.01, 18.11], [1.35, 7.08, 18.09], [8.06, 6.53, 18.83], [0.02, 4.89, 18.86], [2.69, 8.72, 20.51], [2.69, 7.09, 20.42], [1.33, 6.48, 20.96], [1.34, 4.99, 21.26], [5.38, 4.23, 6.73], [5.38, 2.74, 6.51], [4.03, 2.2, 7.14], [4.03, 0.54, 7.21], [4.03, 4.35, 8.83], [4.03, 2.72, 8.8], [5.38, 2.19, 9.55], [5.38, 0.54, 9.56], [5.38, 4.37, 11.12], [5.38, 2.72, 11.12], [4.03, 2.18, 11.89], [4.03, 0.53, 11.89], [4.03, 4.37, 13.44], [4.03, 2.72, 13.44], [5.38, 2.18, 14.22], [5.38, 0.53, 14.22], [5.38, 4.37, 15.77], [5.38, 2.72, 15.77], [4.03, 2.18, 16.55], [4.03, 0.53, 16.55], [4.02, 4.37, 18.12], [4.02, 2.72, 18.12], [2.69, 2.18, 18.88], [2.69, 0.54, 18.91], [5.37, 4.39, 20.51], [5.36, 2.71, 20.47], [4.06, 2.02, 21.09], [4.04, 0.48, 21.25], [5.38, 8.59, 6.73], [5.38, 7.11, 6.51], [4.03, 6.56, 7.14], [4.03, 4.9, 7.21], [4.03, 8.72, 8.83], [4.03, 7.09, 8.8], [5.38, 6.56, 9.55], [5.38, 4.9, 9.56], [5.38, 8.73, 11.12], [5.38, 7.08, 11.12], [4.03, 6.55, 11.89], [4.03, 4.9, 11.89], [4.03, 8.73, 13.44], [4.03, 7.08, 13.44], [5.38, 6.55, 14.22], [5.38, 4.9, 14.22], [5.38, 8.73, 15.77], [5.38, 7.08, 15.77], [4.03, 6.55, 16.55], [4.03, 4.9, 16.55], [4.03, 0.01, 18.11], [4.03, 7.08, 18.09], [2.69, 6.53, 18.83], [2.69, 4.89, 18.92], [5.38, 8.72, 20.46], [5.37, 7.09, 20.38], [4.05, 6.48, 20.96], [4.04, 4.99, 21.26], [8.06, 4.23, 6.73], [8.06, 2.74, 6.51], [6.72, 2.2, 7.14], [6.72, 0.54, 7.21], [6.72, 4.35, 8.83], [6.72, 2.72, 8.8], [8.07, 2.19, 9.55], [8.07, 0.54, 9.56], [8.07, 4.37, 11.12], [8.07, 2.72, 11.12], [6.72, 2.18, 11.89], [6.72, 0.53, 11.89], [6.72, 4.37, 13.44], [6.72, 2.72, 13.44], [8.07, 2.18, 14.22], [8.07, 0.53, 14.22], [8.07, 4.37, 15.77], [8.07, 2.72, 15.77], [6.72, 2.18, 16.55], [6.72, 0.53, 16.55], [6.72, 4.37, 18.12], [6.72, 2.71, 18.11], [5.37, 2.17, 18.86], [5.35, 0.54, 18.85], [8.07, 4.39, 20.51], [0.02, 2.71, 20.47], [6.72, 2.07, 21.02], [6.72, 0.55, 21.02], [8.06, 8.59, 6.73], [8.06, 7.11, 6.51], [6.72, 6.56, 7.14], [6.72, 4.9, 7.21], [6.72, 8.72, 8.83], [6.72, 7.09, 8.8], [8.07, 6.56, 9.55], [8.07, 4.9, 9.56], [8.07, 8.73, 11.12], [8.07, 7.08, 11.12], [6.72, 6.55, 11.89], [6.72, 4.9, 11.89], [6.72, 8.73, 13.44], [6.72, 7.08, 13.44], [8.07, 6.55, 14.22], [8.07, 4.9, 14.22], [8.07, 8.73, 15.77], [8.07, 7.08, 15.77], [6.72, 6.55, 16.55], [6.72, 4.9, 16.55], [6.72, 0.01, 18.11], [6.72, 7.08, 18.09], [5.38, 6.53, 18.83], [5.36, 4.89, 18.86], [8.06, 8.72, 20.46], [8.07, 7.09, 20.38], [6.72, 6.47, 21.04], [6.72, 4.94, 21.05], [4.22, 2.9, 38.4], [1.15, 2.9, 38.4], [5.19, 1.44, 37.58], [0.18, 1.44, 37.57], [6.72, 2.9, 37.51], [2.68, 2.9, 37.23], [6.72, 2.89, 35.49], [2.69, 2.89, 35.18], [4.16, 1.44, 35.08], [1.21, 1.44, 35.07], [5.25, 2.89, 34.16], [0.11, 2.9, 34.17], [2.69, 1.44, 32.16], [0.08, 2.95, 32.16], [5.32, 2.83, 32.16], [6.73, 1.44, 32.16], [0.08, 2.89, 30.15], [5.29, 2.9, 30.15], [1.19, 1.45, 29.28], [4.18, 1.43, 29.27], [2.69, 2.89, 29.17], [6.72, 2.89, 28.77], [2.68, 2.89, 27.22], [6.72, 2.88, 26.79], [0.14, 1.42, 26.67], [5.23, 1.42, 26.67], [1.27, 2.87, 25.87], [4.09, 2.87, 25.87], [6.72, 1.45, 23.9], [4.19, 2.96, 23.98], [1.18, 2.96, 23.98], [2.68, 1.56, 23.68], [4.22, 5.81, 38.4], [1.15, 5.81, 38.4], [5.19, 4.35, 37.58], [0.18, 4.35, 37.57], [6.72, 5.81, 37.51], [2.68, 5.81, 37.23], [6.72, 5.8, 35.49], [2.69, 5.81, 35.18], [4.16, 4.35, 35.08], [1.21, 4.35, 35.07], [5.25, 5.8, 34.16], [0.11, 5.81, 34.17], [2.69, 4.35, 32.16], [0.08, 5.86, 32.16], [5.32, 5.74, 32.16], [6.73, 4.35, 32.16], [0.08, 5.8, 30.15], [5.29, 5.81, 30.15], [1.19, 4.36, 29.28], [4.18, 4.34, 29.27], [2.69, 5.8, 29.17], [6.72, 5.8, 28.77], [2.68, 5.8, 27.18], [6.72, 5.84, 26.76], [0.13, 4.37, 26.67], [5.24, 4.36, 26.67], [1.3, 5.83, 25.77], [4.07, 5.83, 25.77], [6.72, 4.35, 23.88], [4.15, 5.68, 23.81], [1.22, 5.69, 23.81], [2.68, 4.3, 23.78], [4.22, 8.72, 38.4], [1.15, 8.72, 38.4], [5.19, 7.26, 37.58], [0.18, 7.26, 37.57], [6.72, 8.72, 37.51], [2.68, 8.72, 37.23], [6.72, 8.71, 35.49], [2.69, 8.72, 35.18], [4.16, 7.26, 35.08], [1.21, 7.27, 35.07], [5.25, 8.71, 34.16], [0.11, 8.72, 34.17], [2.69, 7.26, 32.16], [0.08, 8.77, 32.16], [5.32, 8.65, 32.16], [6.73, 7.26, 32.16], [0.08, 8.71, 30.15], [5.29, 8.72, 30.15], [1.19, 7.27, 29.28], [4.18, 7.25, 29.27], [2.69, 8.71, 29.17], [6.72, 8.71, 28.77], [2.68, 8.71, 27.14], [6.72, 8.69, 26.76], [0.16, 7.27, 26.63], [5.21, 7.26, 26.63], [1.29, 8.72, 25.73], [4.08, 8.71, 25.73], [6.72, 7.26, 23.62], [4.04, 8.8, 23.66], [1.33, 8.8, 23.66], [2.69, 7.23, 23.45]], "largest_force_eV_per_A": 0.039}, "notes_on_the_results": {"warnings": ["Alone, the slab of BiTi₈O₇ has rearranged, moving an atom of Bi by 1.2 Å. Its bare levels are that slab's, and the work is measured against it."]}, "run_times": ["structure search with the learned potential PET-MAD and D3 (264 atoms): 652 s on 16 vCPUs (AMD EPYC).", "r²SCAN+rVV10 potentials and edges of a bulk crystal in our DFT code (4 atoms): 3 s on 16 vCPUs (AMD EPYC).", "HSE06 band edges of a bulk crystal in our DFT code (4 atoms): 4 s on 16 vCPUs (AMD EPYC).", "r²SCAN+rVV10 relaxation of a slab in our DFT code, 5 runs (96 to 264 atoms): 50 to 822 s each on 16 vCPUs (AMD EPYC, Intel Xeon).", "r²SCAN+rVV10 single point of a slab in our DFT code, 5 runs (96 to 264 atoms): 48 to 1,057 s each on 16 vCPUs (AMD EPYC, Intel Xeon)."]}